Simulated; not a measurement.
{"material": "Pnma YCuS₂(001) on P-3m1 SnSe₂(0001)", "family": "junctions of semiconductors and insulators", "design": {"substrate": "SnSe2", "film": "YCuS2", "fit": 1}, "method": "One abrupt interface between two stoichiometric slabs in vacuum, at 0 K, with the film strained to the substrate. Indices are on the axes of each space group's standard setting. Each crystal was relaxed beforehand in r²SCAN+rVV10 in VASP. The learned potential PET-MAD ranked its faces and endings, and with D3 chose the arrangement, and but for magnetic metals and some other magnets set the film's thinning and inner displacements and each slab's far face, which DFT holds as they are. r²SCAN+rVV10 in our DFT code (PAW, 480 eV, dipole correction) relaxed up to 6 Å on each side of the interface, and the same atoms of each slab alone, for up to three pairs of endings. The values are those of the pair with the highest work of separation less the cost of its two cuts, which is the potential's less what the bare slabs gain in DFT. Band edges are those of the unstrained bulk crystals in HSE06, plus any spin–orbit shift from r²SCAN in VASP, lined up by the atoms' potentials in each slab's middle, and followed to the interface along any field there.", "check_against_measurements": {"summary": "The valence offsets were compared with published measurements on 103 pairs, whatever face was measured, and the conduction offsets on 40, many of them derived from measured gaps. They were 0.91 and 0.93 eV off (root mean square). Half of the valence offsets were within 0.38 eV, but 19 missed by over 1 eV, and the worst by 3.9 eV. Sorted afterwards, those with a face that is said to be made neutral by a partly filled plane, or with a warning of a field, did no better than predicting no change, and those with a gap of over 6 eV were about 1.2 eV off. The work and the dipole are unchecked. About a fifth of the library was added after this comparison: most of its magnets, ordered alloys and semimetals, every crystal of over 24 atoms, and those with Pr, Nd or a noble gas.", "properties": {"valence offset": {"bar": "missed, with a mean error in a change of 0.92 eV, against a bar of 0.35 and 1.76 for predicting no change", "least_change_taken_as_resolved": "0.95 eV"}, "conduction offset": {"bar": "missed, with a mean error in a change of 0.70 eV, against a bar of 0.35 and 1.42 for predicting no change", "least_change_taken_as_resolved": "0.95 eV"}}}, "warnings": ["Nothing tests how far the two crystals would react in time, or whether this interface could be grown. Other faces, endings or oxygen contents can give very different values."], "caution": "Some of these results are doubtful; see the notes after them.", "substrate": {"formula": "SnSe2", "space_group": "P-3m1", "lattice_lengths_A": [3.835, 3.835, 6.22], "face": "(0001)", "cells_in_the_ending": 1, "outer_planes_before_relaxing": "Se, Sn at 1.6 Å", "on_the_relaxed_bare_face": "each element's outermost atom lies at a depth of 0.0 Å for Se and 1.6 Å for Sn", "hse06_gap_eV": 1.27, "r2scan_rvv10_gap_without_spin_orbit_coupling_eV": 0.89, "spin_orbit_coupling_included": true, "bare_ionisation_energy_eV": 6.46, "bare_electron_affinity_eV": 5.19}, "film": {"formula": "YCuS2", "space_group": "Pnma", "lattice_lengths_A": [13.398, 3.93, 6.229], "face": "(001)", "cells_in_the_ending": 1, "outer_planes_before_relaxing": "Cu, S₂ at 0.8 Å, Y₂ at 2.3 Å (the cut goes through a plane of S₄, and leaves it partly filled, with S₂)", "on_the_relaxed_bare_face": "each element's outermost atom lies at a depth of 0.0 Å for Cu, 0.3 Å for S and 1.8 Å for Y", "note": "The lattice lengths are the unstrained crystal's, and the bare levels the strained film's.", "hse06_gap_eV": 2.65, "r2scan_rvv10_gap_without_spin_orbit_coupling_eV": 1.89, "spin_orbit_coupling_included": true, "bare_ionisation_energy_eV": 6.18, "bare_electron_affinity_eV": 3.53}, "fit": "1 cell of YCuS₂(001) on 4 of SnSe₂(0001), with [010] along [11-20], in 50.9 Å² and 96 atoms; the film is strained by −0.9% and −2.4% in the plane and +1.4% along its normal", "values": {"valence_offset_eV": 0.34, "conduction_offset_eV": 1.72, "work_of_separation_J_per_m2": 0.33, "shortest_distance_across_A": 2.38, "interface_dipole_eV": 0.06, "alignment": "staggered (type II), with the lower conduction edge in SnSe₂ and the higher valence edge in YCuS₂"}, "standard_errors": {}, "definitions": {"valence_offset_eV": "The film's valence edge less the substrate's.", "conduction_offset_eV": "The film's conduction edge less the substrate's.", "work_of_separation_J_per_m2": "The energy to part the interface into two relaxed slabs, with the film still strained.", "shortest_distance_across_A": "The shortest distance between an atom of the substrate and one of the film.", "interface_dipole_eV": "How far joining raises the film's levels against the substrate's, from where a common vacuum level puts them."}, "search": ["the learned potential PET-MAD, with D3's dispersion, relaxed 32 placings, and has a work of separation of 0.37 J/m² for this one", "SnSe₂ ends, before relaxing and in one cell of its face, in Se, Sn at 1.6 Å", "YCuS₂ ends, before relaxing and in one cell of its face, in Cu, S₂ at 0.8 Å, Y₂ at 2.3 Å (the cut goes through a plane of S₄, and leaves it partly filled, with S₂)"], "other_endings": [], "bonding": "shortest distance across 2.38 Å (Cu–Se, the film's atom first); contacts within 1.17 times their covalent radii and 0.7 Å of both atoms' shortest: Cu–Se 2.0 per nm² at 2.38 Å", "structure": {"cell_A": [[3.834, 0.0, 0.0], [0.0, 13.283, 0.0], [0.0, 0.0, 57.6]], "symbols": "Se Sn Se Se Sn Se Se Sn Se Se Sn Se Se Sn Se Se Sn Se Se Sn Se Se Sn Se Se Sn Se Se Sn Se Se Sn Se Se Sn Se Se Sn Se Se Sn Se Se Sn Se Se Sn Se Cu S S Y Y Cu S S S S Cu Y Y Cu S S S S Cu Y Y Cu S S S S Cu Y Y Cu S S S S Cu Y Y Cu S S S S Cu Y Y S S Cu", "substrate_atoms": 48, "positions_from_the_learned_potential_A": [[1.92, 1.11, 6.77], [0.01, 0.0, 8.34], [0.0, 2.22, 9.91], [1.92, 1.11, 12.95], [0.0, 0.0, 14.52], [3.83, 2.21, 16.1], [1.92, 1.11, 19.17], [0.0, 0.0, 20.74], [3.83, 2.21, 22.32], [1.91, 1.08, 25.4], [3.83, 13.27, 27.0], [3.83, 2.23, 28.56], [0.01, 4.43, 6.77], [1.93, 3.32, 8.34], [1.92, 5.54, 9.91], [0.0, 4.43, 12.95], [1.92, 3.32, 14.52], [1.92, 5.53, 16.1], [0.0, 4.43, 19.17], [1.92, 3.32, 20.74], [1.92, 5.53, 22.32], [3.83, 4.41, 25.36], [1.91, 3.27, 26.93], [1.91, 5.56, 28.38], [1.92, 7.75, 6.77], [0.01, 6.64, 8.34], [0.0, 8.86, 9.91], [1.92, 7.75, 12.95], [0.0, 6.64, 14.52], [0.0, 8.86, 16.1], [1.92, 7.75, 19.17], [0.0, 6.64, 20.74], [0.0, 8.86, 22.32], [1.92, 7.77, 25.26], [3.83, 6.7, 26.79], [3.83, 8.84, 28.44], [0.01, 11.07, 6.77], [1.93, 9.97, 8.34], [1.92, 12.18, 9.91], [0.0, 11.07, 12.95], [1.92, 9.96, 14.52], [1.92, 12.18, 16.1], [0.0, 11.07, 19.17], [1.92, 9.96, 20.74], [1.92, 12.18, 22.32], [3.83, 11.1, 25.36], [1.92, 9.97, 26.91], [1.92, 12.15, 28.56], [1.91, 12.3, 50.83], [3.83, 11.13, 50.44], [1.91, 1.2, 50.56], [1.91, 10.22, 48.71], [3.82, 0.45, 48.99], [3.83, 4.64, 47.66], [3.83, 9.09, 47.3], [1.91, 12.41, 47.25], [1.91, 5.74, 47.26], [3.83, 2.46, 47.22], [3.83, 11.23, 46.43], [3.83, 6.95, 45.67], [1.91, 3.37, 45.63], [1.91, 12.38, 44.9], [1.91, 7.86, 44.1], [3.83, 4.63, 44.09], [3.83, 11.27, 44.07], [1.91, 1.22, 44.05], [1.91, 5.75, 43.27], [1.91, 10.03, 42.51], [3.83, 0.3, 42.49], [3.83, 4.59, 41.73], [3.83, 9.11, 40.94], [1.91, 12.35, 40.93], [1.91, 5.7, 40.91], [3.83, 2.47, 40.9], [3.83, 11.23, 40.11], [3.83, 6.94, 39.35], [1.91, 3.39, 39.34], [1.91, 12.38, 38.57], [1.91, 7.86, 37.79], [3.83, 4.63, 37.77], [3.83, 11.27, 37.75], [1.91, 1.22, 37.74], [1.91, 5.74, 36.93], [1.91, 10.02, 36.21], [3.83, 0.33, 36.14], [3.83, 4.55, 35.41], [3.83, 9.09, 34.64], [1.91, 12.37, 34.58], [1.91, 5.75, 34.6], [3.83, 2.44, 34.47], [3.83, 11.27, 34.18], [3.82, 7.06, 32.86], [1.91, 3.62, 33.07], [1.91, 7.92, 31.37], [3.83, 4.62, 31.47], [1.91, 5.75, 30.77]], "relaxed_positions_A": [[1.92, 1.11, 6.77], [0.01, 0.0, 8.34], [0.0, 2.22, 9.91], [1.92, 1.11, 12.95], [0.0, 0.0, 14.52], [3.83, 2.21, 16.1], [1.92, 1.11, 19.17], [0.0, 0.0, 20.74], [3.83, 2.21, 22.32], [1.91, 1.07, 25.39], [3.83, 13.27, 27.0], [3.83, 2.22, 28.54], [0.01, 4.43, 6.77], [1.93, 3.32, 8.34], [1.92, 5.54, 9.91], [0.0, 4.43, 12.95], [1.92, 3.32, 14.52], [1.92, 5.53, 16.1], [0.0, 4.43, 19.17], [1.92, 3.32, 20.74], [1.92, 5.53, 22.32], [3.83, 4.4, 25.34], [1.91, 3.28, 26.91], [1.91, 5.55, 28.41], [1.92, 7.75, 6.77], [0.01, 6.64, 8.34], [0.0, 8.86, 9.91], [1.92, 7.75, 12.95], [0.0, 6.64, 14.52], [0.0, 8.86, 16.1], [1.92, 7.75, 19.17], [0.0, 6.64, 20.74], [0.0, 8.86, 22.32], [1.91, 7.77, 25.28], [3.83, 6.69, 26.83], [3.83, 8.84, 28.49], [0.01, 11.07, 6.77], [1.93, 9.97, 8.34], [1.92, 12.18, 9.91], [0.0, 11.07, 12.95], [1.92, 9.96, 14.52], [1.92, 12.18, 16.1], [0.0, 11.07, 19.17], [1.92, 9.96, 20.74], [1.92, 12.18, 22.32], [3.83, 11.09, 25.39], [1.92, 9.96, 26.95], [1.91, 12.16, 28.57], [1.91, 12.31, 50.85], [3.83, 11.14, 50.46], [1.91, 1.21, 50.58], [1.91, 10.24, 48.73], [3.82, 0.46, 49.01], [3.83, 4.65, 47.68], [3.83, 9.1, 47.33], [1.91, 12.42, 47.27], [1.91, 5.75, 47.28], [3.83, 2.47, 47.25], [3.83, 11.25, 46.45], [3.83, 6.96, 45.69], [1.91, 3.39, 45.65], [1.91, 12.4, 44.92], [1.91, 7.88, 44.12], [3.83, 4.64, 44.11], [3.83, 11.28, 44.09], [1.91, 1.24, 44.08], [1.91, 5.76, 43.29], [1.91, 10.04, 42.53], [3.83, 0.31, 42.51], [3.83, 4.6, 41.75], [3.83, 9.12, 40.96], [1.91, 12.36, 40.95], [1.91, 5.72, 40.93], [3.83, 2.48, 40.92], [3.83, 11.24, 40.13], [3.83, 6.96, 39.37], [1.91, 3.4, 39.36], [1.91, 12.4, 38.59], [1.91, 7.88, 37.81], [3.83, 4.64, 37.8], [3.83, 11.28, 37.77], [1.91, 1.24, 37.76], [1.91, 5.76, 36.97], [1.91, 10.03, 36.22], [3.83, 0.32, 36.19], [3.83, 4.59, 35.45], [3.83, 9.1, 34.64], [1.91, 12.38, 34.59], [1.91, 5.78, 34.64], [3.83, 2.46, 34.53], [3.83, 11.29, 34.2], [3.83, 7.06, 32.88], [1.91, 3.62, 33.14], [1.91, 7.91, 31.37], [3.83, 4.6, 31.49], [1.91, 5.73, 30.78]], "largest_force_eV_per_A": 0.031}, "notes_on_the_results": {"warnings": ["YCuS₂'s bare levels, and so the dipole, are those of its partly filled plane, and may be far from a real surface's. So may the line-up, where the crystals hardly bond."]}, "run_times": ["structure search with the learned potential PET-MAD and D3 (96 atoms): 149 s on 16 vCPUs (AMD EPYC).", "r²SCAN+rVV10 potentials and edges of a bulk crystal in our DFT code, 2 runs (3 to 16 atoms): 5 s each on 16 vCPUs (AMD EPYC, Intel Xeon).", "HSE06 band edges of a bulk crystal in our DFT code, 2 runs (3 to 16 atoms): 6 to 10 s each on 16 vCPUs (AMD EPYC).", "r²SCAN+rVV10 relaxation of a slab in our DFT code, 3 runs (48 to 96 atoms): 26 to 531 s each on 16 vCPUs (AMD EPYC, Intel Xeon).", "r²SCAN+rVV10 single point of a slab in our DFT code, 3 runs (48 to 96 atoms): 42 to 173 s each on 16 vCPUs (Intel Xeon)."]}